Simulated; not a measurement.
{"material": "P4/nmm LaOCl(001) on Pn-3m Cu₂O(110)", "family": "junctions of semiconductors and insulators", "design": {"substrate": "Cu2O", "film": "LaOCl", "fit": 1}, "method": "One abrupt interface between two stoichiometric slabs in vacuum, at 0 K, with the film strained to the substrate. Indices are on the axes of each space group's standard setting. Each crystal was relaxed beforehand in r²SCAN+rVV10 in VASP. The learned potential PET-MAD ranked its faces and endings, and with D3 chose the arrangement, and but for magnetic metals and some other magnets set the film's thinning and inner displacements and each slab's far face, which DFT holds as they are. r²SCAN+rVV10 in our DFT code (PAW, 480 eV, dipole correction) relaxed up to 6 Å on each side of the interface, and the same atoms of each slab alone, for up to three pairs of endings. The values are those of the pair with the highest work of separation less the cost of its two cuts, which is the potential's less what the bare slabs gain in DFT. Band edges are those of the unstrained bulk crystals in HSE06, plus any spin–orbit shift from r²SCAN in VASP, lined up by the atoms' potentials in each slab's middle, and followed to the interface along any field there.", "check_against_measurements": {"summary": "The valence offsets were compared with published measurements on 103 pairs, whatever face was measured, and the conduction offsets on 40, many of them derived from measured gaps. They were 0.91 and 0.93 eV off (root mean square). Half of the valence offsets were within 0.38 eV, but 19 missed by over 1 eV, and the worst by 3.9 eV. Sorted afterwards, those with a face that is said to be made neutral by a partly filled plane, or with a warning of a field, did no better than predicting no change, and those with a gap of over 6 eV were about 1.2 eV off. The work and the dipole are unchecked. About a fifth of the library was added after this comparison: most of its magnets, ordered alloys and semimetals, every crystal of over 24 atoms, and those with Pr, Nd or a noble gas.", "properties": {"valence offset": {"bar": "missed, with a mean error in a change of 0.92 eV, against a bar of 0.35 and 1.76 for predicting no change", "least_change_taken_as_resolved": "0.95 eV"}, "conduction offset": {"bar": "missed, with a mean error in a change of 0.70 eV, against a bar of 0.35 and 1.42 for predicting no change", "least_change_taken_as_resolved": "0.95 eV"}}}, "warnings": ["Nothing tests how far the two crystals would react in time, or whether this interface could be grown. Other faces, endings or oxygen contents can give very different values."], "caution": "Some of these results are doubtful; see the notes after them.", "substrate": {"formula": "Cu2O", "space_group": "Pn-3m", "lattice_lengths_A": [4.24, 4.24, 4.24], "face": "(110)", "cells_in_the_ending": 1, "outer_planes_before_relaxing": "Cu, Cu₂O₂ at 1.5 Å, Cu₂ at 3.0 Å (the cut goes through a plane of Cu₂, and leaves it partly filled, with Cu)", "on_the_relaxed_bare_face": "each element's outermost atom lies at a depth of 0.0 Å for Cu and 0.6 Å for O", "hse06_gap_eV": 1.95, "r2scan_rvv10_gap_without_spin_orbit_coupling_eV": 0.79, "spin_orbit_coupling_included": true, "bare_ionisation_energy_eV": 5.05, "bare_electron_affinity_eV": 3.09}, "film": {"formula": "LaOCl", "space_group": "P4/nmm", "lattice_lengths_A": [4.099, 4.099, 6.889], "face": "(001)", "cells_in_the_ending": 1, "outer_planes_before_relaxing": "Cl, La at 1.3 Å, O₂ at 2.5 Å", "on_the_relaxed_bare_face": "each element's outermost atom lies at a depth of 0.0 Å for Cl, 1.4 Å for La and 2.6 Å for O", "note": "The lattice lengths are the unstrained crystal's, and the bare levels the strained film's.", "hse06_gap_eV": 5.6, "r2scan_rvv10_gap_without_spin_orbit_coupling_eV": 4.47, "spin_orbit_coupling_included": true, "bare_ionisation_energy_eV": 8.04, "bare_electron_affinity_eV": 2.43}, "fit": "3 cells of LaOCl(001) on 2 of Cu₂O(110), with [100] along [001], in 50.8 Å² and 150 atoms; the film is strained by +3.4% and −2.5% in the plane and −0.3% along its normal", "values": {"valence_offset_eV": -3.89, "conduction_offset_eV": -0.24, "work_of_separation_J_per_m2": 0.62, "shortest_distance_across_A": 2.2, "interface_dipole_eV": -0.9, "alignment": "staggered (type II), with the lower conduction edge in LaOCl and the higher valence edge in Cu₂O"}, "standard_errors": {}, "definitions": {"valence_offset_eV": "The film's valence edge less the substrate's.", "conduction_offset_eV": "The film's conduction edge less the substrate's.", "work_of_separation_J_per_m2": "The energy to part the interface into two relaxed slabs, with the film still strained.", "shortest_distance_across_A": "The shortest distance between an atom of the substrate and one of the film.", "interface_dipole_eV": "How far joining raises the film's levels against the substrate's, from where a common vacuum level puts them."}, "search": ["the learned potential PET-MAD, with D3's dispersion, relaxed 32 placings, and has a work of separation of 0.71 J/m² for this one", "Cu₂O ends, before relaxing and in one cell of its face, in Cu, Cu₂O₂ at 1.5 Å, Cu₂ at 3.0 Å (the cut goes through a plane of Cu₂, and leaves it partly filled, with Cu)", "LaOCl ends, before relaxing and in one cell of its face, in Cl, La at 1.3 Å, O₂ at 2.5 Å"], "other_endings": [], "bonding": "shortest distance across 2.20 Å (Cl–Cu, the film's atom first); contacts within 1.17 times their covalent radii and 0.7 Å of both atoms' shortest: Cl–Cu 3.9 per nm² at 2.20 Å", "structure": {"cell_A": [[4.24, 0.0, 0.0], [0.0, 11.992, 0.0], [0.0, 0.0, 57.6]], "symbols": "Cu Cu Cu O O Cu Cu Cu Cu O O Cu Cu Cu Cu O O Cu Cu Cu Cu O O Cu Cu Cu Cu O O Cu Cu Cu Cu O O Cu Cu Cu Cu O O Cu Cu Cu Cu O O Cu Cu Cu Cu O O Cu Cu Cu Cu O O Cu Cu Cu Cu O O Cu Cu Cu Cu O O Cu Cu Cu Cu O O Cu Cu Cu Cu O O Cu Cu Cu Cu O O Cu Cu Cu Cu O O Cu Cl La O O La Cl Cl La O O La Cl Cl La O O La Cl Cl La O O La Cl Cl La O O La Cl Cl La O O La Cl Cl La O O La Cl Cl La O O La Cl Cl La O O La Cl", "substrate_atoms": 96, "positions_from_the_learned_potential_A": [[1.82, 3.0, 7.13], [3.36, 4.6, 7.95], [3.36, 1.41, 7.94], [0.05, 3.0, 7.79], [2.24, 0.0, 7.82], [1.14, 0.0, 9.26], [0.92, 3.0, 9.45], [3.24, 1.52, 10.8], [3.24, 4.49, 10.8], [0.05, 0.01, 10.76], [2.15, 3.0, 10.83], [1.06, 3.0, 12.28], [1.06, 0.0, 12.28], [3.18, 4.5, 13.78], [3.18, 1.5, 13.78], [0.0, 3.0, 13.78], [2.12, 0.0, 13.78], [1.06, 0.0, 15.28], [1.06, 3.0, 15.28], [3.18, 1.5, 16.78], [3.18, 4.5, 16.78], [0.0, 0.0, 16.78], [2.12, 3.0, 16.78], [1.06, 3.0, 18.28], [1.06, 0.0, 18.28], [3.18, 4.5, 19.78], [3.18, 1.5, 19.78], [0.0, 3.0, 19.78], [2.12, 0.0, 19.78], [1.06, 0.0, 21.28], [1.06, 3.0, 21.28], [3.18, 1.5, 22.78], [3.18, 4.5, 22.78], [0.0, 0.0, 22.78], [2.12, 3.0, 22.78], [1.06, 3.0, 24.28], [1.06, 0.0, 24.28], [3.22, 4.5, 25.75], [3.21, 1.51, 25.76], [0.04, 3.0, 25.79], [2.12, 0.03, 25.76], [1.02, 11.97, 27.24], [1.08, 3.0, 27.33], [3.22, 1.57, 28.52], [3.2, 4.47, 28.52], [4.2, 11.98, 28.75], [2.14, 3.02, 28.8], [1.45, 5.79, 29.78], [1.82, 9.0, 7.13], [3.36, 10.59, 7.95], [3.36, 7.41, 7.94], [0.05, 9.0, 7.79], [2.24, 6.0, 7.82], [1.14, 6.0, 9.26], [0.92, 8.99, 9.45], [3.24, 7.51, 10.8], [3.24, 10.48, 10.8], [0.05, 6.0, 10.76], [2.15, 9.0, 10.83], [1.06, 8.99, 12.28], [1.06, 6.0, 12.28], [3.18, 10.49, 13.78], [3.18, 7.49, 13.78], [0.0, 8.99, 13.78], [2.12, 6.0, 13.78], [1.06, 6.0, 15.28], [1.06, 8.99, 15.28], [3.18, 7.49, 16.78], [3.18, 10.49, 16.78], [0.0, 6.0, 16.78], [2.12, 8.99, 16.78], [1.06, 8.99, 18.28], [1.06, 6.0, 18.28], [3.18, 10.49, 19.78], [3.18, 7.49, 19.78], [0.0, 8.99, 19.78], [2.12, 6.0, 19.78], [1.06, 6.0, 21.28], [1.06, 8.99, 21.28], [3.18, 7.49, 22.78], [3.18, 10.49, 22.78], [0.0, 6.0, 22.78], [2.12, 8.99, 22.78], [1.06, 8.99, 24.28], [1.06, 6.0, 24.28], [3.16, 10.52, 25.74], [3.18, 7.49, 25.73], [4.2, 9.01, 25.73], [2.14, 5.98, 25.74], [1.04, 6.04, 27.21], [1.02, 9.01, 27.24], [3.11, 7.54, 28.6], [3.11, 10.49, 28.62], [4.2, 6.04, 28.72], [2.07, 9.01, 28.69], [1.46, 0.31, 29.8], [0.46, 11.1, 50.47], [2.59, 9.09, 49.06], [2.59, 11.09, 47.84], [0.47, 9.09, 47.86], [0.47, 11.09, 46.65], [2.58, 9.09, 45.3], [0.46, 11.09, 43.51], [2.58, 9.09, 42.18], [2.58, 11.09, 40.96], [0.46, 9.09, 40.98], [0.46, 11.09, 39.76], [2.58, 9.09, 38.43], [0.46, 11.09, 36.63], [2.58, 9.09, 35.36], [2.59, 11.1, 34.12], [0.47, 9.09, 34.17], [0.46, 11.05, 32.93], [2.63, 9.1, 31.65], [0.46, 7.1, 50.47], [2.59, 5.1, 49.06], [2.59, 7.1, 47.84], [0.47, 5.1, 47.86], [0.47, 7.1, 46.65], [2.58, 5.1, 45.3], [0.46, 7.1, 43.51], [2.58, 5.1, 42.18], [2.58, 7.1, 40.96], [0.46, 5.1, 40.98], [0.46, 7.1, 39.76], [2.58, 5.1, 38.43], [0.46, 7.1, 36.63], [2.59, 5.1, 35.33], [2.59, 7.08, 34.12], [0.46, 5.09, 34.09], [0.46, 7.14, 32.93], [2.55, 5.15, 31.55], [0.46, 3.1, 50.47], [2.59, 1.1, 49.06], [2.59, 3.1, 47.84], [0.47, 1.1, 47.86], [0.47, 3.1, 46.65], [2.58, 1.1, 45.3], [0.46, 3.1, 43.51], [2.58, 1.1, 42.18], [2.58, 3.1, 40.96], [0.46, 1.1, 40.98], [0.46, 3.1, 39.76], [2.58, 1.1, 38.43], [0.46, 3.1, 36.63], [2.59, 1.1, 35.33], [2.59, 3.1, 34.04], [0.46, 1.11, 34.09], [0.49, 3.1, 32.91], [2.55, 1.04, 31.55]], "relaxed_positions_A": [[1.82, 3.0, 7.13], [3.36, 4.6, 7.95], [3.36, 1.41, 7.94], [0.05, 3.0, 7.79], [2.24, 0.0, 7.82], [1.14, 0.0, 9.26], [0.92, 3.0, 9.45], [3.24, 1.52, 10.8], [3.24, 4.49, 10.8], [0.05, 0.01, 10.76], [2.15, 3.0, 10.83], [1.06, 3.0, 12.28], [1.06, 0.0, 12.28], [3.18, 4.5, 13.78], [3.18, 1.5, 13.78], [0.0, 3.0, 13.78], [2.12, 0.0, 13.78], [1.06, 0.0, 15.28], [1.06, 3.0, 15.28], [3.18, 1.5, 16.78], [3.18, 4.5, 16.78], [0.0, 0.0, 16.78], [2.12, 3.0, 16.78], [1.06, 3.0, 18.28], [1.06, 0.0, 18.28], [3.18, 4.5, 19.78], [3.18, 1.5, 19.78], [0.0, 3.0, 19.78], [2.12, 0.0, 19.78], [1.06, 0.0, 21.28], [1.06, 3.0, 21.28], [3.18, 1.5, 22.78], [3.18, 4.5, 22.78], [0.0, 0.0, 22.78], [2.12, 3.0, 22.78], [1.06, 3.0, 24.28], [1.06, 0.0, 24.28], [3.22, 4.5, 25.76], [3.22, 1.51, 25.77], [0.05, 3.0, 25.8], [2.12, 0.03, 25.76], [0.98, 11.95, 27.21], [1.1, 3.01, 27.33], [3.23, 1.57, 28.52], [3.22, 4.47, 28.53], [4.18, 11.97, 28.75], [2.15, 3.02, 28.82], [1.45, 5.77, 29.75], [1.82, 9.0, 7.13], [3.36, 10.59, 7.95], [3.36, 7.41, 7.94], [0.05, 9.0, 7.79], [2.24, 6.0, 7.82], [1.14, 6.0, 9.26], [0.92, 8.99, 9.45], [3.24, 7.51, 10.8], [3.24, 10.48, 10.8], [0.05, 6.0, 10.76], [2.15, 9.0, 10.83], [1.06, 8.99, 12.28], [1.06, 6.0, 12.28], [3.18, 10.49, 13.78], [3.18, 7.49, 13.78], [0.0, 8.99, 13.78], [2.12, 6.0, 13.78], [1.06, 6.0, 15.28], [1.06, 8.99, 15.28], [3.18, 7.49, 16.78], [3.18, 10.49, 16.78], [0.0, 6.0, 16.78], [2.12, 8.99, 16.78], [1.06, 8.99, 18.28], [1.06, 6.0, 18.28], [3.18, 10.49, 19.78], [3.18, 7.49, 19.78], [0.0, 8.99, 19.78], [2.12, 6.0, 19.78], [1.06, 6.0, 21.28], [1.06, 8.99, 21.28], [3.18, 7.49, 22.78], [3.18, 10.49, 22.78], [0.0, 6.0, 22.78], [2.12, 8.99, 22.78], [1.06, 8.99, 24.28], [1.06, 6.0, 24.28], [3.18, 10.51, 25.74], [3.18, 7.49, 25.74], [4.22, 9.0, 25.75], [2.13, 5.98, 25.75], [0.98, 6.06, 27.19], [1.03, 9.01, 27.26], [3.08, 7.55, 28.64], [3.08, 10.49, 28.65], [4.17, 6.06, 28.72], [2.02, 9.02, 28.77], [1.45, 0.32, 29.77], [0.45, 11.09, 50.5], [2.57, 9.08, 49.09], [2.57, 11.08, 47.87], [0.45, 9.08, 47.89], [0.45, 11.08, 46.68], [2.57, 9.08, 45.33], [0.45, 11.08, 43.54], [2.57, 9.08, 42.21], [2.57, 11.08, 40.99], [0.45, 9.08, 41.01], [0.45, 11.08, 39.79], [2.57, 9.08, 38.46], [0.45, 11.08, 36.66], [2.57, 9.08, 35.37], [2.57, 11.1, 34.16], [0.46, 9.08, 34.19], [0.45, 11.04, 32.94], [2.61, 9.08, 31.72], [0.45, 7.09, 50.5], [2.57, 5.09, 49.09], [2.57, 7.08, 47.87], [0.45, 5.09, 47.89], [0.45, 7.08, 46.68], [2.57, 5.09, 45.33], [0.45, 7.08, 43.54], [2.57, 5.08, 42.21], [2.57, 7.08, 40.99], [0.45, 5.08, 41.01], [0.45, 7.08, 39.79], [2.57, 5.09, 38.46], [0.45, 7.08, 36.66], [2.57, 5.08, 35.33], [2.57, 7.07, 34.16], [0.44, 5.07, 34.11], [0.45, 7.12, 32.94], [2.52, 5.16, 31.57], [0.45, 3.09, 50.5], [2.57, 1.09, 49.09], [2.57, 3.09, 47.87], [0.45, 1.09, 47.89], [0.45, 3.09, 46.68], [2.57, 1.09, 45.33], [0.45, 3.09, 43.54], [2.57, 1.09, 42.21], [2.57, 3.09, 40.99], [0.45, 1.09, 41.01], [0.45, 3.09, 39.79], [2.57, 1.09, 38.46], [0.45, 3.09, 36.66], [2.57, 1.09, 35.33], [2.56, 3.09, 34.06], [0.43, 1.1, 34.11], [0.46, 3.09, 32.89], [2.51, 1.0, 31.57]], "largest_force_eV_per_A": 0.067}, "notes_on_the_results": {"warnings": ["Cu₂O's bare levels, and so the dipole, are those of its partly filled plane, and may be far from a real surface's. So may the line-up, where the crystals hardly bond."]}, "run_times": ["structure search with the learned potential PET-MAD and D3 (150 atoms): 211 s on 16 vCPUs (AMD EPYC).", "r²SCAN+rVV10 potentials and edges of a bulk crystal in our DFT code, 2 runs (6 atoms): 6 s each on 16 vCPUs (AMD EPYC).", "HSE06 band edges of a bulk crystal in our DFT code, 2 runs (6 atoms): 8 to 9 s each on 16 vCPUs (AMD EPYC).", "r²SCAN+rVV10 relaxation of a slab in our DFT code, 3 runs (54 to 150 atoms): 25 to 948 s each on 16 vCPUs (AMD EPYC).", "r²SCAN+rVV10 single point of a slab in our DFT code, 3 runs (54 to 150 atoms): 24 to 304 s each on 16 vCPUs (AMD EPYC)."]}